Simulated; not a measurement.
{"series": "Wet etching by HO₂⁻, as an oxidant, with 6 further water molecules: MH₂ with two M′H₃ groups, one of which leaves", "what_changes": "the elements M and M′", "about": "These values are gathered from the members' own records, and the series may have further members that aren't given here. A pair of members is compared in the methods that have both. The methods disagree on it if two put it in opposite orders, each by more than any stated margin, and it's otherwise too close to tell if one is within that margin. Signs are counted likewise. A percentage is null where the mean size is within the margin. Agreement between methods doesn't show that they're right.", "quantities": [{"quantity": "the free-energy barrier at 25 °C, in kJ/mol, as the largest rise from the separate reactants, their complex or an intermediate", "methods_and_checks": ["Each cluster is a free molecule, whose name gives the bond that breaks after a dash, or as atoms 1 and 2 of its SMILES, and one step's rate isn't a film's etch rate. The functionals' values are def2-TZVPD single points by PySCF 2.15.1, in SMD water unless another continuum is named, on B3LYP-D4's structures, which a learned potential proposed, and with B3LYP-D4's vibrations. Any CCSD(T) is Psi4 1.11's DLPNO, with MP2's correction to the basis limit and ωB97M-V's solvation. The separate reactants are the cluster alone, and the etchant with its waters, each at 1 mol/L but for water, which is pure. Every method's barrier is along the path whose top is the lowest found by ωB97M-V, though it may start from a minimum beside that path, and every method's highest free energy is on that same path, which needn't be the lowest by the other methods. These calculations missed their check against measurements. ωB97M-V's barriers are 13 kJ/mol (17%) off on average for molecules in water, and order 49 of 53 clearly different pairs rightly, but its differences are about as far off as the measured ones are large. Against films' etch rates it's 27 kJ/mol (30%) off for Si, Ge and their compounds, and 44 (54%) too low for metals' oxides. It orders only 24 of 35 clear pairs of films rightly, and wrongly makes nitride faster than silica in dilute HF, and Ge slower than Si in H₂O₂.", "In our oxidations by peroxides, ωB97M-V is on average 14 kJ/mol (about 12% of the barrier) above CCSD(T) at 100 highest saddles whose O–O is over 1.7 Å, by up to 49, but on average level with it at 292 shorter ones. So a barrier with a long O–O is probably too high, and its choice between two mechanisms with unlike O–O lengths is unreliable.", "The products' complex is the lowest oxidised form that was found, which may lie further steps beyond the last saddle."], "members": [{"member": "SiH₂(SiH₃)–SiH₃", "note": "Oxidation in several steps.", "ωB97M-V": 70.4, "PBE0-D3(BJ)": 60.1, "r²SCAN-D4": 42.9, "LC-ωPBE-D3(BJ)": 99.7, "ωB97M-V in C-PCM": 59.6}, {"member": "SiH₂(GeH₃)–GeH₃", "note": "Oxidation in several steps.", "ωB97M-V": 69.1, "PBE0-D3(BJ)": 59.2, "r²SCAN-D4": 49.0, "LC-ωPBE-D3(BJ)": 100.0, "ωB97M-V in C-PCM": 54.6}, {"member": "GeH₂(SiH₃)–SiH₃", "note": "Oxidation in several steps.", "ωB97M-V": 64.6, "PBE0-D3(BJ)": 52.5, "r²SCAN-D4": 42.8, "LC-ωPBE-D3(BJ)": 93.7, "ωB97M-V in C-PCM": 50.8}, {"member": "GeH₂(GeH₃)–GeH₃", "note": "Oxidation in one step.", "ωB97M-V": 136.0, "PBE0-D3(BJ)": 122.2, "r²SCAN-D4": 93.3, "LC-ωPBE-D3(BJ)": 165.8, "ωB97M-V in C-PCM": 126.4}], "agreement": {"margin": 4.0, "all methods": {"on_each_member's_sign": {"agree": 4, "disagree": 0}, "on_each_pair's_order": {"agree": 3, "disagree": 1, "too_close_to_tell": 2}}, "PBE0-D3(BJ) against ωB97M-V": {"on_each_member's_sign": {"agree": 4, "disagree": 0}, "on_each_pair's_order": {"agree": 5, "disagree": 0, "too_close_to_tell": 1}, "mean_difference": -11.5, "mean_absolute_difference_as_percent_of_the_mean_size": 13.6, "mean_absolute_difference_in_changes_between_members_as_percent_of_their_mean_size": 6.3}, "r²SCAN-D4 against ωB97M-V": {"on_each_member's_sign": {"agree": 4, "disagree": 0}, "on_each_pair's_order": {"agree": 4, "disagree": 0, "too_close_to_tell": 2}, "mean_difference": -28.0, "mean_absolute_difference_as_percent_of_the_mean_size": 33.0, "mean_absolute_difference_in_changes_between_members_as_percent_of_their_mean_size": 34.1}, "LC-ωPBE-D3(BJ) against ωB97M-V": {"on_each_member's_sign": {"agree": 4, "disagree": 0}, "on_each_pair's_order": {"agree": 5, "disagree": 0, "too_close_to_tell": 1}, "mean_difference": 29.8, "mean_absolute_difference_as_percent_of_the_mean_size": 35.0, "mean_absolute_difference_in_changes_between_members_as_percent_of_their_mean_size": 2.7}, "ωB97M-V in C-PCM against ωB97M-V": {"on_each_member's_sign": {"agree": 4, "disagree": 0}, "on_each_pair's_order": {"agree": 4, "disagree": 0, "too_close_to_tell": 2}, "mean_difference": -12.2, "mean_absolute_difference_as_percent_of_the_mean_size": 14.3, "mean_absolute_difference_in_changes_between_members_as_percent_of_their_mean_size": 8.2}}}, {"quantity": "the path's highest free energy above the separate reactants at 25 °C, in kJ/mol", "methods_and_checks": ["Each cluster is a free molecule, whose name gives the bond that breaks after a dash, or as atoms 1 and 2 of its SMILES, and one step's rate isn't a film's etch rate. The functionals' values are def2-TZVPD single points by PySCF 2.15.1, in SMD water unless another continuum is named, on B3LYP-D4's structures, which a learned potential proposed, and with B3LYP-D4's vibrations. Any CCSD(T) is Psi4 1.11's DLPNO, with MP2's correction to the basis limit and ωB97M-V's solvation. The separate reactants are the cluster alone, and the etchant with its waters, each at 1 mol/L but for water, which is pure. Every method's barrier is along the path whose top is the lowest found by ωB97M-V, though it may start from a minimum beside that path, and every method's highest free energy is on that same path, which needn't be the lowest by the other methods. These calculations missed their check against measurements. ωB97M-V's barriers are 13 kJ/mol (17%) off on average for molecules in water, and order 49 of 53 clearly different pairs rightly, but its differences are about as far off as the measured ones are large. Against films' etch rates it's 27 kJ/mol (30%) off for Si, Ge and their compounds, and 44 (54%) too low for metals' oxides. It orders only 24 of 35 clear pairs of films rightly, and wrongly makes nitride faster than silica in dilute HF, and Ge slower than Si in H₂O₂.", "In our oxidations by peroxides, ωB97M-V is on average 14 kJ/mol (about 12% of the barrier) above CCSD(T) at 100 highest saddles whose O–O is over 1.7 Å, by up to 49, but on average level with it at 292 shorter ones. So a barrier with a long O–O is probably too high, and its choice between two mechanisms with unlike O–O lengths is unreliable.", "The products' complex is the lowest oxidised form that was found, which may lie further steps beyond the last saddle."], "members": [{"member": "SiH₂(SiH₃)–SiH₃", "ωB97M-V": 70.4, "PBE0-D3(BJ)": 60.1, "r²SCAN-D4": 42.9, "LC-ωPBE-D3(BJ)": 99.7, "ωB97M-V in C-PCM": 59.6}, {"member": "SiH₂(GeH₃)–GeH₃", "ωB97M-V": 69.1, "PBE0-D3(BJ)": 59.2, "r²SCAN-D4": 49.0, "LC-ωPBE-D3(BJ)": 100.0, "ωB97M-V in C-PCM": 54.6}, {"member": "GeH₂(SiH₃)–SiH₃", "ωB97M-V": 64.6, "PBE0-D3(BJ)": 52.5, "r²SCAN-D4": 42.8, "LC-ωPBE-D3(BJ)": 93.7, "ωB97M-V in C-PCM": 50.8}, {"member": "GeH₂(GeH₃)–GeH₃", "ωB97M-V": 136.0, "PBE0-D3(BJ)": 122.2, "r²SCAN-D4": 93.3, "LC-ωPBE-D3(BJ)": 165.8, "ωB97M-V in C-PCM": 126.4}], "agreement": {"margin": 4.0, "all methods": {"on_each_member's_sign": {"agree": 4, "disagree": 0}, "on_each_pair's_order": {"agree": 3, "disagree": 1, "too_close_to_tell": 2}}, "PBE0-D3(BJ) against ωB97M-V": {"on_each_member's_sign": {"agree": 4, "disagree": 0}, "on_each_pair's_order": {"agree": 5, "disagree": 0, "too_close_to_tell": 1}, "mean_difference": -11.5, "mean_absolute_difference_as_percent_of_the_mean_size": 13.6, "mean_absolute_difference_in_changes_between_members_as_percent_of_their_mean_size": 6.3}, "r²SCAN-D4 against ωB97M-V": {"on_each_member's_sign": {"agree": 4, "disagree": 0}, "on_each_pair's_order": {"agree": 4, "disagree": 0, "too_close_to_tell": 2}, "mean_difference": -28.0, "mean_absolute_difference_as_percent_of_the_mean_size": 33.0, "mean_absolute_difference_in_changes_between_members_as_percent_of_their_mean_size": 34.1}, "LC-ωPBE-D3(BJ) against ωB97M-V": {"on_each_member's_sign": {"agree": 4, "disagree": 0}, "on_each_pair's_order": {"agree": 5, "disagree": 0, "too_close_to_tell": 1}, "mean_difference": 29.8, "mean_absolute_difference_as_percent_of_the_mean_size": 35.0, "mean_absolute_difference_in_changes_between_members_as_percent_of_their_mean_size": 2.7}, "ωB97M-V in C-PCM against ωB97M-V": {"on_each_member's_sign": {"agree": 4, "disagree": 0}, "on_each_pair's_order": {"agree": 4, "disagree": 0, "too_close_to_tell": 2}, "mean_difference": -12.2, "mean_absolute_difference_as_percent_of_the_mean_size": 14.3, "mean_absolute_difference_in_changes_between_members_as_percent_of_their_mean_size": 8.2}}}]}